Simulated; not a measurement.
{"series": "Paramagnetic pairs with a vacancy of Ge in germanium, at the charge -2", "what_changes": "its partner (a small v is a vacancy)", "about": "These values are gathered from the members' own records, and the series may have further members that aren't given here. A pair of members is compared in the methods that have both. The methods disagree on it if two put it in opposite orders, each by more than any stated margin, and it's otherwise too close to tell if one is within that margin. Signs are counted likewise. A percentage is null where the mean size is within the margin. Agreement between methods doesn't show that they're right.", "quantities": [{"quantity": "the principal hyperfine coupling of ⁷³Ge, for the shell and along the axis where it's largest in HSE06, in MHz", "methods_and_checks": ["These are calculated by DFT in VASP, in HSE06, a dielectric-dependent PBE0, r²SCAN and PBEsol, all at HSE06's static structure, with no spin–orbit coupling. Even in the hybrids, a small isotropic part can be off by tens of per cent or more for that reason, as each record's tests on radicals show. Each cell has one k-point. For the same spin density a coupling goes as 1/S. Against measured couplings, HSE06's median error in size was 7% for nuclei other than transition-metal guests' own, which passed our check, and 39% for those, which missed it: d³ and d⁵ ions were too small, and the d⁷ and d⁸ ions of Co, Ni and Cu too large."], "members": [{"member": "As_Ge, S = 1/2", "note": "its one k-point may be rough; its spin is spread widely. In PBEsol this coupling differs between the one k-point and a mesh by 23% of the larger.", "HSE06": -190.0, "DD-PBE0": -149.0, "r²SCAN": -170.0, "PBEsol": -127.0}, {"member": "Bi_Ge, S = 1/2", "note": "its one k-point may be rough; its spin is spread widely. In PBEsol this coupling differs between the one k-point and a mesh by 22% of the larger."}, {"member": "C_Ge, S = 1", "note": "In PBEsol this coupling differs between the one k-point and a mesh by 16% of the larger.", "HSE06": -103.0, "DD-PBE0": -82.6, "r²SCAN": -93.0, "PBEsol": -71.4}, {"member": "F_i, S = 1/2", "note": "its one k-point may be rough; its spin is spread widely. In PBEsol this coupling differs between the one k-point and a mesh by 21% of the larger."}, {"member": "Ga_Ge, S = 1/2", "note": "its one k-point may be rough; its spin is spread widely. In PBEsol this coupling differs between the one k-point and a mesh by 24% of the larger.", "HSE06": -177.0, "DD-PBE0": -137.0, "r²SCAN": -156.0, "PBEsol": -117.0}, {"member": "H_i, S = 1/2", "note": "its one k-point may be rough; its spin is spread widely. In PBEsol this coupling differs between the one k-point and a mesh by 23% of the larger.", "HSE06": -187.0, "DD-PBE0": -145.0, "r²SCAN": -167.0, "PBEsol": -124.0}, {"member": "In_Ge, S = 1/2", "note": "its one k-point may be rough; its spin is spread widely. In PBEsol this coupling differs between the one k-point and a mesh by 27% of the larger.", "HSE06": -68.0, "DD-PBE0": -52.9, "r²SCAN": -59.6, "PBEsol": -46.9}, {"member": "N_Ge, S = 1/2", "note": "its one k-point may be rough; its spin is spread widely. In PBEsol this coupling differs between the one k-point and a mesh by 22% of the larger.", "HSE06": -206.0, "DD-PBE0": -163.0, "r²SCAN": -186.0, "PBEsol": -139.0}, {"member": "P_Ge, S = 1/2", "note": "its one k-point may be rough; its spin is spread widely. In PBEsol this coupling differs between the one k-point and a mesh by 22% of the larger.", "DD-PBE0": -155.0, "r²SCAN": -177.0, "PBEsol": -132.0}, {"member": "Sb_Ge, S = 1/2", "note": "its spin is spread widely"}, {"member": "v_Ge, S = 1", "note": "another state is close; its spin is spread widely. In PBEsol this coupling differs between the one k-point and a mesh by 15% of the larger.", "HSE06": -67.8, "DD-PBE0": -46.6, "r²SCAN": -57.8, "PBEsol": -30.4}]}]}